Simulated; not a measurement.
{"property": "local vibrational modes of a defect", "host": "zinc-blende GaAs", "formula": "GaAs", "defect": "O on a site of As paired with Si on a site of Ga", "symbol": "O_As–Si_Ga", "charge": "0", "space_group_of_the_host": "F-43m", "series": ["Local modes of O on a site of As paired with another defect, in zinc-blende GaAs", "Local modes of O_As–Si_Ga in zinc-blende GaAs, by charge", "Local modes of O_As–Si_Ga(0) across hosts"], "method": "Every value is calculated by DFT, and not measured, in the plane-wave PAW program VASP 6.6.1, and is in the meta-GGA r²SCAN unless it's under another method's name. The cell has 64 sites, on the lattice of r²SCAN in our DFT code, with a shifted 2×2×2 k-mesh, a cutoff of 500 eV and the PAW files As_GW, Ga_d_GW, O_GW_new and Si. Each run began with a rough one in PBEsol. The form and spin that it starts from were the lowest at this charge in HSE06, in a search of many sites, shapes and spins in our DFT code, on an earlier build, in which this charge is stable for some Fermi levels. That leaves out states whose carrier spreads into the host's bands. Such a search misses a lower form in about 4% of cases. r²SCAN relaxed that start, and moved each light atom (Si#2 and O#1) by ±0.02 Å along three axes. The other force constants began as the perfect supercell's in r²SCAN, with guessed springs for new bonds. Those that a local mode needs were then calculated, by further moves along it, until at least 95% of it lay along calculated moves. That analysis is by our own code. To compare methods, r²SCAN, the screened hybrid HSE06 and the GGAs PBEsol and RPBE were each set to relax the defect in a cell of 64 sites with one k-point, and to move it there along the highest of those modes, up to three (only the highest of a degenerate set), allowing for a small change in their shape. All keep that one lattice. Each method's own would change its values. There is no dispersion term, spin–orbit coupling, temperature or zero-point expansion of the lattice.", "lab_check": "For modes of heavier atoms, r²SCAN passed a check against 45 measured lines in semiconductors, with none in an oxide. It found no mode for one. Its harmonic values of the rest were 2.0% off on average and 9% at worst, and its changes between defects in one host were 8% off, with the right sign in 269 of the 270 that were over 3%. HSE06 was about 2% off, and PBEsol and RPBE 3 to 4% too low. Over both H and heavier atoms, 45 isotope shifts were 4.6% off. Most of the measured lines were read in abstracts, reviews and tables, and no mode in a gap of the host's bands was among them.", "known_error": "No larger cell was tried in this host. In silicon, a cell of this size with this k-mesh mostly gave wavenumbers up to 3% lower than one of 216 sites, and another structure for H beside Pt or Ag. Harder PAW files at 950 eV changed 115 defects' modes by 0.5% on average and 7% at most. Moving every atom changed three defects' by at most 0.2%. A mode near a band's edge can count as local in one cell and not in another, and one can be missed if it's weakly localised, above all in a gap, or if it lies mostly on a displaced neighbour. Under 1,000 cm⁻¹ HSE06's values, which come from its forces, are now and then rough. ", "definitions": "A local mode here lies outside the perfect crystal's phonon bands (over 1% above their top, or in a gap and 2.5% clear of them), and has at least 30% of its kinetic energy on the light atoms and their neighbours. The defect's other atoms may have modes of their own, which are given apart, and only where they were calculated and lie over 2% above the bands. The point group is that of the atoms within about 3 Å of the defect, to 0.05 Å. Modes that it makes degenerate are given as one, at their mean, since the cell's shape and its k-points can split them, and can lower the point group too. Wavenumbers are harmonic unless they're called anharmonic, and are for each element's commonest isotope. Whether a mode shows in infrared absorption or Raman scattering isn't calculated. A light atom's force constants and own wavenumbers are with every other atom held, along its three principal axes, and aren't lines of a spectrum. Its quartiles are those of the wavenumbers among which its kinetic energy along that axis is shared once all atoms move. Inside the host's bands these are rough, since they rest mostly on the perfect crystal's force constants, and are no sharp lines. A small v is a vacancy.", "structure_in_r²SCAN": {"shape": "One O lies between the sites, with 1 Si at 1.62 Å and 1 Ga at 1.97 Å. One Si lies 0.35 Å from a 4-fold site of Ga, with 1 O at 1.62 Å and 3 As at 2.38 to 2.52 Å. A 4-fold site of As is empty, 1.11 Å from the O and 2.38 Å from the Si. Those two atoms are 1.62 Å apart. Of the host's other atoms, these have drawn together: Ga–Ga from 4.01 to 2.77 Å.", "point_group": "Cs", "atoms_Å": {"O#1": "0.000 0.000 0.000", "Si#2": "0.541 1.081 -1.078", "Ga#3": "0.495 -1.344 1.349", "As#4": "1.795 -0.126 -2.696", "As#5": "1.794 2.700 0.130", "As#6": "-0.972 2.509 -2.504", "Ga#7": "-2.627 -1.138 -0.818", "Ga#8": "-2.628 0.824 1.145"}, "largest_force_left_eV/Å": 0.005}, "electrons_in_r²SCAN": {"net_spin_μB": 0, "least_gap_within_one_spin_at_the_k_point_eV": 1.22, "energies_of_other_net_spins_above_it_unrelaxed_with_64_sites_and_one_k_point_eV": {"2 μB": 1.58}}, "top_of_the_host's_phonon_bands_in_r²SCAN": "285 cm⁻¹, from the force constants of a perfect cell of 216 sites. Those lack the long-range field of the longest longitudinal optical waves, which may lie higher, or in a gap. Without that field a gap among the optical bands can also close, and a mode in it then isn't listed.", "local_modes": [{"r²SCAN_wavenumber_cm⁻¹": 884, "degeneracy": 1, "lies": "210% above the host's phonon bands", "motion": "It's shared by O#1 and Si#2.", "shares_of_its_kinetic_energy": {"O#1": 0.66, "Si#2": 0.34}, "moves_for_a_longest_of_1": {"O#1": "-0.26 -0.68 0.68", "Si#2": "0.18 0.36 -0.36"}, "changes_of_bonds_with_those_moves": {"O#1–Si#2": 1.54, "Si#2–As#4": -0.16, "Si#2–As#5": -0.16, "Si#2–As#6": -0.3, "O#1–Ga#3": -0.88}, "direction_of_O#1's_move": "15° from a ⟨110⟩ direction", "isotopes_in_r²SCAN": [{"change": "³⁰Si in place of ²⁸Si at Si#2", "wavenumber_cm⁻¹": 874, "shift_cm⁻¹": -10.0}, {"change": "¹⁸O in place of ¹⁶O at O#1", "wavenumber_cm⁻¹": 851, "shift_cm⁻¹": -32.9}], "by_method_with_64_sites_and_one_k_point_cm⁻¹": {"r²SCAN": 884, "HSE06": 892, "PBEsol": 841, "RPBE": 833}, "methods'_range_as_%_of_their_mean": 6.8}, {"r²SCAN_wavenumber_cm⁻¹": 408, "degeneracy": 1, "lies": "43% above the host's phonon bands", "motion": "Si#2 moves to and fro between As#4 and As#5, lengthening one distance as it shortens the other: an asymmetric stretch.", "shares_of_its_kinetic_energy": {"Si#2": 0.82, "As#4": 0.06, "As#5": 0.06, "O#1": 0.04}, "moves_for_a_longest_of_1": {"O#1": "0.00 -0.19 -0.19", "Si#2": "0.00 0.71 0.71", "As#4": "0.07 -0.10 -0.11", "As#5": "-0.07 -0.11 -0.10"}, "changes_of_bonds_with_those_moves": {"Si#2–As#4": 1.01, "Si#2–As#5": -1.0}, "direction_of_Si#2's_move": "0° from a ⟨110⟩ direction", "isotopes_in_r²SCAN": [{"change": "³⁰Si in place of ²⁸Si at Si#2", "wavenumber_cm⁻¹": 396, "shift_cm⁻¹": -11.3}, {"change": "¹⁸O in place of ¹⁶O at O#1", "wavenumber_cm⁻¹": 407, "shift_cm⁻¹": -0.8}], "by_method_with_64_sites_and_one_k_point_cm⁻¹": {"r²SCAN": 415, "HSE06": 424, "PBEsol": 399, "RPBE": 413}, "methods'_range_as_%_of_their_mean": 6.2}, {"r²SCAN_wavenumber_cm⁻¹": 370, "degeneracy": 1, "lies": "30% above the host's phonon bands", "shares_of_its_kinetic_energy": {"Si#2": 0.55, "O#1": 0.28, "Ga#3": 0.05, "As#4": 0.04, "As#5": 0.04}, "moves_for_a_longest_of_1": {"O#1": "-0.65 0.48 -0.49", "Si#2": "0.98 0.15 -0.14", "Ga#3": "0.07 -0.13 0.13", "As#4": "-0.13 0.04 0.09", "As#5": "-0.13 -0.09 -0.04", "As#6": "-0.09 -0.01 0.01"}, "changes_of_bonds_with_those_moves": {"Si#2–As#4": -0.69, "Si#2–As#5": -0.69, "Si#2–As#6": 0.46, "O#1–Ga#3": 1.02}, "direction_of_Si#2's_move": "12° from a ⟨100⟩ direction", "isotopes_in_r²SCAN": [{"change": "³⁰Si in place of ²⁸Si at Si#2", "wavenumber_cm⁻¹": 363, "shift_cm⁻¹": -6.8}, {"change": "¹⁸O in place of ¹⁶O at O#1", "wavenumber_cm⁻¹": 364, "shift_cm⁻¹": -5.6}], "by_method_with_64_sites_and_one_k_point_cm⁻¹": {"r²SCAN": 370, "HSE06": 375, "PBEsol": 353, "RPBE": 361}, "methods'_range_as_%_of_their_mean": 6.2}, {"r²SCAN_wavenumber_cm⁻¹": 321, "degeneracy": 1, "lies": "13% above the host's phonon bands", "shares_of_its_kinetic_energy": {"Si#2": 0.62, "O#1": 0.13, "Ga#3": 0.1, "As#6": 0.04, "As#4": 0.02, "As#5": 0.02}, "moves_for_a_longest_of_1": {"O#1": "-0.06 -0.43 0.43", "Si#2": "0.49 -0.61 0.62", "Ga#3": "-0.05 0.18 -0.18", "As#4": "-0.03 0.09 -0.07", "As#5": "-0.03 0.06 -0.09", "As#6": "-0.09 0.09 -0.10"}, "changes_of_bonds_with_those_moves": {"Si#2–As#4": -0.17, "Si#2–As#5": -0.17, "Si#2–As#6": 1.15, "O#1–Ga#3": -0.83}, "direction_of_Si#2's_move": "6° from a ⟨111⟩ direction", "isotopes_in_r²SCAN": [{"change": "³⁰Si in place of ²⁸Si at Si#2", "wavenumber_cm⁻¹": 314, "shift_cm⁻¹": -6.8}, {"change": "¹⁸O in place of ¹⁶O at O#1", "wavenumber_cm⁻¹": 318, "shift_cm⁻¹": -2.7}]}], "light_atoms_in_r²SCAN": [{"atom": "Si#2", "neighbours_Å": {"O#1": 1.62, "As#4": 2.376, "As#5": 2.377, "As#6": 2.522}, "principal_axes": [{"axis": "0.36 0.66 -0.66", "force_constant_eV/Å²": 33.0, "own_wavenumber_cm⁻¹": 566, "quartiles_cm⁻¹": [290, 370, 880]}, {"axis": "0.00 -0.71 -0.71", "force_constant_eV/Å²": 14.4, "own_wavenumber_cm⁻¹": 374, "quartiles_cm⁻¹": [410, 410, 410]}, {"axis": "0.93 -0.25 0.26", "force_constant_eV/Å²": 10.1, "own_wavenumber_cm⁻¹": 314, "quartiles_cm⁻¹": [320, 320, 370]}]}, {"atom": "O#1", "neighbours_Å": {"Si#2": 1.62, "Ga#3": 1.968}, "angle_between_them_°": 146, "principal_axes": [{"axis": "-0.24 -0.69 0.69", "force_constant_eV/Å²": 32.0, "own_wavenumber_cm⁻¹": 738, "quartiles_cm⁻¹": [320, 880, 880]}, {"axis": "-0.97 0.17 -0.18", "force_constant_eV/Å²": 4.13, "own_wavenumber_cm⁻¹": 265, "quartiles_cm⁻¹": [200, 260, 280]}, {"axis": "-0.01 0.71 0.71", "force_constant_eV/Å²": 2.62, "own_wavenumber_cm⁻¹": 211, "quartiles_cm⁻¹": [190, 190, 230]}]}], "bonds_by_method_with_64_sites_and_one_k_point_Å": {"O#1–Si#2": {"r²SCAN": 1.621, "HSE06": 1.618, "PBEsol": 1.637, "RPBE": 1.641}}, "host_crystal": {"primitive_cell_Å": ["2.8340 -2.8341 0.0000", "-2.8340 0.0000 -2.8340", "2.8340 2.8341 0.0000"], "supercell_matrices": {"64 sites": [[2, 4, 2], [2, 0, 2], [2, 0, -2]]}}, "run_times": ["r²SCAN relaxation, force constants and local modes, in VASP, in the small cell, on a 2×2×2 k-mesh (64 atoms): 6,341 s on 32 vCPUs (Intel Xeon).", "r²SCAN relaxation and displacements, in VASP, in the small cell (64 atoms): 1,631 s on 16 vCPUs (Intel Xeon).", "HSE06 relaxation and displacements, in VASP, in the small cell (64 atoms): 2,627 s on 32 vCPUs (Intel Xeon).", "PBEsol relaxation and displacements, in VASP, in the small cell (64 atoms): 640 s on 16 vCPUs (Intel Xeon).", "RPBE relaxation and displacements, in VASP, in the small cell (64 atoms): 694 s on 16 vCPUs (AMD EPYC).", "r²SCAN single point at another spin, in VASP, in the small cell (64 atoms): 89 s on 32 vCPUs (Intel Xeon)."]}